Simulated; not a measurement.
{"series": "Wet etching by H₂PO₄⁻, with 3 further water molecules: Si(NH₂)₃ bound to N", "what_changes": "the group that leaves", "about": "These values are gathered from the members' own records, and the series may have further members that aren't given here. A pair of members is compared in the methods that have both. The methods disagree on it if two put it in opposite orders, each by more than any stated margin, and it's otherwise too close to tell if one is within that margin. Signs are counted likewise. A percentage is null where the mean size is within the margin. Agreement between methods doesn't show that they're right.", "quantities": [{"quantity": "the free-energy barrier at 25 °C, in kJ/mol, as the largest rise from the separate reactants, their complex or an intermediate", "methods_and_checks": ["Each cluster is a free molecule, whose name gives the bond that breaks after a dash, or as atoms 1 and 2 of its SMILES, and one step's rate isn't a film's etch rate. The functionals' values are def2-TZVPD single points by PySCF 2.15.1, in SMD water unless another continuum is named, on B3LYP-D4's structures, which a learned potential proposed, and with B3LYP-D4's vibrations. Any CCSD(T) is Psi4 1.11's DLPNO, with MP2's correction to the basis limit and ωB97M-V's solvation. The separate reactants are the cluster alone, and the etchant with its waters, each at 1 mol/L but for water, which is pure. Every method's barrier is along the path whose top is the lowest found by ωB97M-V, though it may start from a minimum beside that path, and every method's highest free energy is on that same path, which needn't be the lowest by the other methods. These calculations missed their check against measurements. ωB97M-V's barriers are 13 kJ/mol (17%) off on average for molecules in water, and order 49 of 53 clearly different pairs rightly, but its differences are about as far off as the measured ones are large. Against films' etch rates it's 27 kJ/mol (30%) off for Si, Ge and their compounds, and 44 (54%) too low for metals' oxides. It orders only 24 of 35 clear pairs of films rightly, and wrongly makes nitride faster than silica in dilute HF, and Ge slower than Si in H₂O₂."]}, {"quantity": "the path's highest free energy above the separate reactants at 25 °C, in kJ/mol", "methods_and_checks": ["Each cluster is a free molecule, whose name gives the bond that breaks after a dash, or as atoms 1 and 2 of its SMILES, and one step's rate isn't a film's etch rate. The functionals' values are def2-TZVPD single points by PySCF 2.15.1, in SMD water unless another continuum is named, on B3LYP-D4's structures, which a learned potential proposed, and with B3LYP-D4's vibrations. Any CCSD(T) is Psi4 1.11's DLPNO, with MP2's correction to the basis limit and ωB97M-V's solvation. The separate reactants are the cluster alone, and the etchant with its waters, each at 1 mol/L but for water, which is pure. Every method's barrier is along the path whose top is the lowest found by ωB97M-V, though it may start from a minimum beside that path, and every method's highest free energy is on that same path, which needn't be the lowest by the other methods. These calculations missed their check against measurements. ωB97M-V's barriers are 13 kJ/mol (17%) off on average for molecules in water, and order 49 of 53 clearly different pairs rightly, but its differences are about as far off as the measured ones are large. Against films' etch rates it's 27 kJ/mol (30%) off for Si, Ge and their compounds, and 44 (54%) too low for metals' oxides. It orders only 24 of 35 clear pairs of films rightly, and wrongly makes nitride faster than silica in dilute HF, and Ge slower than Si in H₂O₂."], "members": [{"member": "Si(NH₂)₃–NH₂", "ωB97M-V": 31.1, "PBE0-D3(BJ)": 28.1, "r²SCAN-D4": 25.1, "ωB97M-V in C-PCM": 47.0}, {"member": "Si(NH₂)₃–NHSiH₃", "ωB97M-V": 29.6, "PBE0-D3(BJ)": 28.6, "r²SCAN-D4": 25.6, "LC-ωPBE-D3(BJ)": 24.2}, {"member": "Si(NH₂)₃–N(SiH₃)₂", "ωB97M-V": 38.5, "PBE0-D3(BJ)": 39.1, "r²SCAN-D4": 37.0, "LC-ωPBE-D3(BJ)": 32.6, "ωB97M-V in C-PCM": 50.8}]}]}